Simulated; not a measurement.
{"formula": "CrRh4Ga3", "space_group": "R-3m", "property": "orbital make-up of the electronic states", "method": {"name": "r²SCAN, with Löwdin's projections of the states", "program": "our DFT code", "known_error": "In our tests on 61 crystals, our DFT code and VASP agreed within 0.05 eV on a centre and 1 point on a share nine times in ten, but another choice of orbitals often changes a share by 10 to 60% of itself, and typically moves a centre by 0.1 eV, or by 0.3 for an early metal's d and 0.7 for a metal's p."}, "notes": ["Our DFT code projects the states on free atoms' orbitals, made orthogonal by Löwdin's method, and our own script averages over energy, so counts and shares are approximate.", "A shell's centre is the mean energy of the middle 80% of its filled states, over all its element's atoms, and its marks are the means around their 10% and 90% points. Its count includes its share of the bonds, so a formally empty shell has one too.", "Energies are from the Fermi level, and states are counted down to −12 eV, or −17 for Cr 3d, Ga 4s and Ga 4p. A shell may have gaps between its marks, so its centre is a mean and needn't be a level. Weight in a distant band can pull a mark far out, and the centre too.", "Densities of states are of both spins, and are converged to about 5%, except beside narrow peaks and in dips. Those at the Fermi level are averaged over about 0.1 eV, so beside a steep edge they take in its tail.", "The rest of the states lies in shells that aren't named, such as most elements' outer s, or in no orbital, as between the atoms. Most metals' empty p shells aren't projected on, so their neighbours' counts and shares take in part of that weight.", "The remaining notes are on the crystal's structure and ground state.", "r²SCAN can give a metal moments that are too large, or that the real one lacks, and can choose the wrong order."], "caution": "The crystal's structure or ground state is in some doubt; see the notes after the results.", "structure": {"cell": {"a": 4.261, "c": 20.767}, "sites": [["Cr", "3a", 0, 0, 0], ["Rh", "6c", 0, 0, 0.1268], ["Rh", "6c", 0, 0, 0.3782], ["Ga", "3b", 0, 0, 0.5], ["Ga", "6c", 0, 0, 0.2543]], "relaxed_in": "r²SCAN", "starting_structure": "a guess, made by putting other elements into another crystal's structure, and relaxing or resizing it with learned potentials"}, "values": {"filled_shells": {"Cr 3d": {"electrons_per_atom": 4.8, "centre_eV": -2.11, "lower_mark_eV": -4.8, "upper_mark_eV": -0.5}, "Rh 4d": {"electrons_per_atom": 8.4, "centre_eV": -3.01, "lower_mark_eV": -5.2, "upper_mark_eV": -1.3}, "Ga 4s": {"electrons_per_atom": 1.0, "centre_eV": -7.84, "lower_mark_eV": -9.8, "upper_mark_eV": -3.7}, "Ga 4p": {"electrons_per_atom": 2.1, "centre_eV": -4.38, "lower_mark_eV": -7.8, "upper_mark_eV": -1.6}}, "states_at_the_fermi_level_per_eV_per_atom": 0.37, "mean_states_per_eV_per_atom_in_ranges_from_the_fermi_level": {"−1.5 to 0 eV": 0.61, "−0.3 to 0 eV": 0.5, "0 to 0.3 eV": 0.35, "0 to 1.5 eV": 0.47}, "shares_at_the_fermi_level_percent": {"Rh 4d": 57, "Cr 3d": 34, "Ga 4p": 6, "Ga 4s": 1, "the rest": 2}, "states_at_the_fermi_level_per_eV_per_atom_of_its_element": {"Cr 3d": 1.02, "Rh 4d": 0.42, "Ga 4s": 0.007, "Ga 4p": 0.063}}, "ground_state": {"method": "r²SCAN", "program": "our DFT code", "energy_above_hull_meV_per_atom": 0, "magnetic_order": "antiferromagnetic"}, "notes_on_the_results": {"notes": ["Within 1.5 eV of the Fermi level the density of states, per eV and atom and averaged over about 0.1 eV, is highest (1.06) at the lower end of that range. Within 1.5 eV of the Fermi level it is lowest (0.27) at −0.45 eV.", "The remaining notes are on the crystal's structure and ground state.", "In its magnetic order, a distortion strains the crystal by up to 0.2%, which is averaged out in the structure that is given."]}, "run_times": {"this_property": ["Our DFT code, r²SCAN single point with density of states (16 atoms, 405 k-points, 2,304-point k-mesh for the density of states, spin-polarised): 5.4 min on 16 vCPUs (AMD EPYC)."]}}